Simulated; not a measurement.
{"formula": "RuPd4", "space_group": "I4/m", "property": "magnetocrystalline anisotropy and orbital moments", "method": {"name": "r²SCAN with spin–orbit coupling, in the projected form, by second variation, summed by tetrahedra", "program": "dft", "known_error": "On 20 ferromagnetic metals in our tests, given their measured structures and orders, it had the measured easy direction for 16 and the anisotropy constant within a factor of two for 10, but another order can reverse its sign. r²SCAN has no unique form for spins that can tilt. On 60 random magnets with small cells, in the DFT code but with smearing, older PAW data and coarser k-meshes, the spin–orbit part in its multicollinear form, which we trust less, differed from the projected form's by a median of 21%, and had the other sign for 6. In the projected form, second variation came within 10% of self-consistent runs for 56 of the 58 of those that had both."}, "notes": ["The anisotropy is for 0 K, and includes the dipolar energy. We haven't tested the orbital moments against measurements.", "The remaining notes are on the crystal's structure and ground state.", "r²SCAN can give a metal moments that are too large, or that the real one lacks, and can choose the wrong order."], "caution": "The crystal's structure or ground state is in some doubt; see the notes after the results.", "structure": {"cell": {"a": 6.185, "c": 3.881}, "sites": [["Ru", "2a", 0, 0, 0], ["Pd", "8h", 0.2027, 0.399, 0]], "relaxed_in": "r²SCAN", "starting_structure": "a guess, made by putting other elements into a structure that a learned potential had relaxed, and scaling its cell"}, "values": {"anisotropy_constant_MJ_per_m3": 0.63, "anisotropy_energy_meV_per_magnetic_atom": 0.29, "easy_axis": "c", "hard_axis": "[1 −2 0]", "direction_is_clear_of_the_k_point_error": true, "orbital_moments_μB": {"spins along c": {"Ru": 0.089, "Pd": 0.016}, "spins along [210]": {"Ru": 0.095, "Pd": 0.012}}}, "ground_state": {"method": "r²SCAN", "program": "dft", "energy_above_hull_meV_per_atom": 114, "magnetic_order": "antiferromagnetic"}, "notes_on_the_results": {"notes": ["In the calculated order, spins are parallel out to 3.88 Å, and opposed in half of the Ru–Ru pairs at 4.78 Å and in all at 6.19 Å. The real crystal's pattern can be another.", "Spin–orbit coupling is added to the collinear state by second variation. In r²SCAN the spin moments within atomic spheres are Ru ±2.05; Pd ±0.23 and ±0.05 μB.", "The easiest direction is c. Spins along [210] cost 0.293 meV per magnetic atom more, and along [1 −2 0], the hardest, 0.849. The barrier between the first two is K = 0.63 MJ/m³, to within about 0.13 from the k-points and how they are summed. The order has less symmetry than the crystal, and this is for the domain whose spins are reversed by the shortest step along [111] and kept by that along [1 −1 1].", "In meV per magnetic atom, the energy along [210] less that along c is made of +0.141 from spin–orbit coupling in second variation with smearing, +0.118 from removing the smearing and +0.033 from the dipolar fields between the atoms (without a sample's shape). Half the change in each element's spin–orbit energy is Ru −0.242, Pd +0.380. That splits what two elements cause together equally between them, and would add up to the first part if second order were exact. The shares leave out what removing the smearing adds, so they are at best a rough guide to which element causes the anisotropy.", "Orbital moments are means over a site's atoms, projected on orthogonalised (Löwdin) atomic orbitals, in second variation, and positive where parallel to the atom's spin.", "The dipolar part is summed over the spin density of the run without spin–orbit coupling. It leaves out each atom's field on itself, taking an atom to be all the points that lie nearest to it.", "In its projected form, r²SCAN sees the spin density only along the direction that is being tested, so a tilt of the spins away from that direction has no exchange field.", "The finest k-mesh has 8,100 points. The directions' energies are summed on it by tetrahedra, which have no smearing but converge more slowly with the k-mesh. The density, the spin and orbital moments and the elements' shares have a Gaussian smearing of 0.1 eV. The PAW data and the cutoff, of 495 eV, are the defaults of the DFT code.", "The remaining notes are on the crystal's structure and ground state.", "In its magnetic order, a distortion strains the crystal by up to 0.2%, which is averaged out in the structure that is given.", "The ground state leaves out spin–orbit coupling, which is strong on Ru, and can change or remove the moments, and with them the order and any gap."]}, "run_times": {"this_property": ["r²SCAN single point (10 atoms, 300 k-points, spin-polarised): 13 s on 8 vCPUs (Intel Xeon).", "NumPy and SciPy, dipolar sum over the spin density: 2 s on 8 vCPUs (Intel Xeon).", "r²SCAN single point with force-theorem magnetic anisotropy, continued from the converged state, 3 runs (10 atoms, 300 k-points, spin-polarised): from 55 s to 12 min (8,100-point k-mesh for the non-self-consistent bands) on 8 vCPUs (Intel Xeon), summing to 17 min.", "Together these used 2.3 vCPU-hours."]}}